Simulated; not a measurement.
{"material": "F-43m ScNiBi(110) on I4₁/a NbO₂(100)", "family": "junctions of semiconductors and insulators", "design": {"substrate": "NbO2", "film": "ScNiBi", "fit": 1}, "method": "One abrupt interface between two stoichiometric slabs in vacuum, at 0 K, with the film strained to the substrate. Indices are on the axes of each space group's standard setting. Each crystal was relaxed beforehand in r²SCAN+rVV10 in VASP. The learned potential PET-MAD ranked its faces and endings, and with D3 chose the arrangement, and but for magnetic metals and some other magnets set the film's thinning and inner displacements and each slab's far face, which DFT holds as they are. r²SCAN+rVV10 in our DFT code (PAW, 480 eV, dipole correction) relaxed up to 6 Å on each side of the interface, and the same atoms of each slab alone, for up to three pairs of endings. The values are those of the pair with the highest work of separation less the cost of its two cuts, which is the potential's less what the bare slabs gain in DFT. Band edges are those of the unstrained bulk crystals in HSE06, plus any spin–orbit shift from r²SCAN in VASP, lined up by the atoms' potentials in each slab's middle, and followed to the interface along any field there.", "check_against_measurements": {"summary": "The valence offsets were compared with published measurements on 103 pairs, whatever face was measured, and the conduction offsets on 40, many of them derived from measured gaps. They were 0.91 and 0.93 eV off (root mean square). Half of the valence offsets were within 0.38 eV, but 19 missed by over 1 eV, and the worst by 3.9 eV. Sorted afterwards, those with a face that is said to be made neutral by a partly filled plane, or with a warning of a field, did no better than predicting no change, and those with a gap of over 6 eV were about 1.2 eV off. The work and the dipole are unchecked. About a fifth of the library was added after this comparison: most of its magnets, ordered alloys and semimetals, every crystal of over 24 atoms, and those with Pr, Nd or a noble gas.", "properties": {"valence offset": {"bar": "missed, with a mean error in a change of 0.92 eV, against a bar of 0.35 and 1.76 for predicting no change", "least_change_taken_as_resolved": "0.95 eV"}, "conduction offset": {"bar": "missed, with a mean error in a change of 0.70 eV, against a bar of 0.35 and 1.42 for predicting no change", "least_change_taken_as_resolved": "0.95 eV"}}}, "known_limit": "Our DFT code often warns that a k-mesh, which is shifted off Γ, lacks the crystal's symmetry. For 107 bulk crystals with that warning, the HSE06 gaps were within 0.1 eV of VASP's. Its effect on the slabs is untested.", "warnings": ["Spin–orbit coupling may close or invert ScNiBi's gap, which these edges don't allow for, so they may be out by a few tenths of an eV.", "Only those faces of NbO₂ that have small cells were tried, so it may have one of lower energy.", "Nothing tests how far the two crystals would react in time, or whether this interface could be grown. Other faces, endings or oxygen contents can give very different values."], "caution": "Some of these results are doubtful; see the notes after them.", "substrate": {"formula": "NbO2", "space_group": "I4_1/a", "lattice_lengths_A": [13.685, 13.685, 5.986], "face": "(100)", "cells_in_the_ending": 1, "outer_planes_before_relaxing": "O₄, Nb₈O₈ at 1.5 Å, O₄ at 3.0 Å", "on_the_relaxed_bare_face": "each element's outermost atom lies at a depth of 0.0 Å for O and 1.1 Å for Nb", "hse06_gap_eV": 1.52, "r2scan_rvv10_gap_without_spin_orbit_coupling_eV": 0.72, "spin_orbit_coupling_included": true, "bare_ionisation_energy_eV": 4.9, "bare_electron_affinity_eV": 3.38}, "film": {"formula": "ScNiBi", "space_group": "F-43m", "lattice_lengths_A": [6.195, 6.195, 6.195], "face": "(110)", "cells_in_the_ending": 1, "outer_planes_before_relaxing": "ScNiBi, ScNiBi at 2.2 Å", "on_the_relaxed_bare_face": "each element's outermost atom lies at a depth of 0.0 Å for Bi, 0.4 Å for Ni and 0.4 Å for Sc", "note": "The lattice lengths are the unstrained crystal's, and the bare levels the strained film's.", "hse06_gap_eV": 0.2, "r2scan_rvv10_gap_without_spin_orbit_coupling_eV": 0.26, "spin_orbit_coupling_included": true, "bare_ionisation_energy_eV": 3.91, "bare_electron_affinity_eV": 3.71}, "fit": "3 cells of ScNiBi(110) on 1 of NbO₂(100), with [001] along [001], in 81.9 Å² and 291 atoms; the film is strained by +4.1% and −3.4% in the plane and −0.2% along its normal", "values": {"valence_offset_eV": 1.13, "conduction_offset_eV": -0.18, "work_of_separation_J_per_m2": 1.33, "shortest_distance_across_A": 2.0, "interface_dipole_eV": 0.14, "alignment": "straddling (type I), with the lower conduction edge in ScNiBi and the higher valence edge in ScNiBi"}, "standard_errors": {"work_of_separation_J_per_m2": 0.01, "valence_offset_eV": 0.2, "conduction_offset_eV": 0.2, "interface_dipole_eV": 0.21, "shortest_distance_across_A": 0.01}, "definitions": {"valence_offset_eV": "The film's valence edge less the substrate's.", "conduction_offset_eV": "The film's conduction edge less the substrate's.", "work_of_separation_J_per_m2": "The energy to part the interface into two relaxed slabs, with the film still strained.", "shortest_distance_across_A": "The shortest distance between an atom of the substrate and one of the film.", "interface_dipole_eV": "How far joining raises the film's levels against the substrate's, from where a common vacuum level puts them.", "standard_errors": "Rough allowances for tied endings, a field in a slab, charge in r²SCAN's bands or a semimetal's gap on the k-mesh. They aren't statistical, and leave out the method's own error."}, "search": ["the learned potential PET-MAD, with D3's dispersion, relaxed 32 placings of 2 pairs of endings, and has a work of separation of 1.30 J/m² for this one", "NbO₂ ends, before relaxing and in one cell of its face, in O₄, Nb₈O₈ at 1.5 Å, O₄ at 3.0 Å", "ScNiBi ends, before relaxing and in one cell of its face, in ScNiBi, ScNiBi at 2.2 Å"], "other_endings": ["in the same DFT with NbO₂ ending in another arrangement of the same planes, which ranks 0.05 J/m² behind: valence offset +1.22 eV, conduction offset −0.10 eV, dipole +0.24 eV and work of separation 1.30 J/m², with a bare ionisation energy of 4.89 eV for NbO₂ and Ni–O nearest across (its joined cell's furthest atom, of Sc, moved 0.64 Å; less sure, for charge in r²SCAN's own bands and states deep in a bare slab's gap)", "another pair of endings ties with the first, in this ranking or in the potential's alone, so its values could have come first"], "bonding": "shortest distance across 2.00 Å (Ni–O, the film's atom first); contacts within 1.17 times their covalent radii and 0.7 Å of both atoms' shortest: Ni–O 2.4 per nm² at 2.00 Å, Sc–O 7.3 per nm² at 2.12–2.25 Å, Ni–Nb 1.2 per nm² at 2.38 Å, Bi–Nb 4.9 per nm² at 3.01–3.20 Å, Sc–Nb 2.4 per nm² at 3.21–3.72 Å", "structure": {"cell_A": [[5.986, 0.0, 0.0], [0.0, 13.685, 0.0], [0.0, 0.0, 64.0]], "symbols": "O O O O Nb Nb O O Nb Nb O O Nb Nb O O O O Nb Nb O O O O O O O O Nb Nb O O O O Nb Nb O O Nb Nb O O Nb Nb O O O O O O O O Nb Nb O O Nb Nb O O Nb Nb O O O O Nb Nb O O O O O O O O Nb Nb O O O O Nb Nb O O Nb Nb O O Nb Nb O O O O O O O O Nb Nb Nb Nb O O O O Nb Nb O O O O Nb Nb O O O O O O O O Nb Nb O O O O Nb Nb O O Nb Nb O O Nb Nb O O O O O O O O Nb Nb O O Nb Nb O O Nb Nb O O O O Nb Nb O O O O O O O O Nb Nb O O O O Nb Nb O O Nb Nb O O Nb Nb O O O O Sc Ni Bi Sc Ni Bi Sc Ni Bi Sc Ni Bi Sc Ni Bi Sc Ni Bi Sc Ni Bi Sc Ni Bi Sc Ni Bi Sc Ni Bi Sc Ni Bi Sc Ni Bi Sc Ni Bi Sc Ni Bi Sc Ni Bi Sc Ni Bi Sc Ni Bi Sc Ni Bi Sc Ni Bi Sc Ni Bi Sc Ni Bi Sc Ni Bi Sc Ni Bi Sc Ni Bi Sc Ni Bi Sc Ni Bi Sc Ni Bi Sc Ni Bi Sc Ni Bi Sc Ni Bi Sc Ni Bi Sc Ni Bi Sc Ni Bi", "substrate_atoms": 192, "positions_from_the_learned_potential_A": [[5.25, 8.52, 6.94], [5.23, 1.68, 6.94], [2.24, 8.53, 6.97], [2.25, 1.69, 6.97], [5.43, 11.94, 8.45], [5.05, 5.1, 8.46], [3.69, 13.24, 8.11], [0.79, 6.4, 8.11], [0.74, 8.35, 8.15], [3.75, 1.51, 8.15], [0.77, 3.79, 8.15], [3.71, 10.64, 8.15], [3.75, 8.68, 8.1], [0.73, 1.84, 8.1], [3.69, 3.66, 8.06], [0.8, 10.5, 8.06], [0.8, 13.36, 8.01], [3.69, 6.52, 8.01], [2.39, 5.1, 8.63], [2.1, 11.94, 8.63], [2.24, 8.53, 9.57], [2.24, 1.68, 9.57], [5.23, 8.52, 9.56], [5.24, 1.67, 9.56], [4.97, 12.09, 10.24], [5.51, 5.25, 10.25], [2.31, 12.0, 10.45], [2.18, 5.16, 10.45], [2.05, 1.79, 11.61], [2.44, 8.63, 11.6], [3.7, 7.06, 11.64], [0.79, 0.22, 11.63], [0.73, 3.3, 11.66], [3.75, 10.14, 11.66], [0.54, 11.92, 11.66], [3.94, 5.08, 11.66], [3.75, 3.12, 11.59], [0.73, 9.96, 11.59], [3.86, 12.21, 11.85], [0.64, 5.37, 11.86], [0.78, 7.3, 11.67], [3.7, 0.45, 11.66], [5.1, 8.6, 11.83], [5.37, 1.76, 11.83], [2.25, 11.97, 13.09], [2.24, 5.13, 13.09], [5.19, 11.98, 13.25], [5.29, 5.13, 13.25], [2.3, 1.71, 13.6], [2.19, 8.55, 13.6], [5.23, 1.71, 13.75], [5.25, 8.56, 13.75], [2.42, 5.13, 15.0], [2.07, 11.97, 15.0], [0.73, 6.49, 15.13], [3.76, 13.33, 15.13], [3.59, 1.56, 15.13], [0.9, 8.4, 15.13], [3.75, 10.6, 15.13], [0.74, 3.75, 15.13], [0.93, 1.84, 15.13], [3.56, 8.68, 15.13], [0.7, 10.44, 15.14], [3.79, 3.6, 15.14], [3.81, 6.67, 15.14], [0.68, 13.52, 15.14], [5.39, 11.97, 15.28], [5.08, 5.13, 15.28], [5.22, 1.72, 16.49], [5.25, 8.56, 16.49], [2.31, 1.71, 16.68], [2.18, 8.55, 16.68], [2.18, 5.14, 17.01], [2.31, 11.98, 17.01], [5.25, 5.13, 17.2], [5.22, 11.97, 17.2], [5.08, 8.56, 18.41], [5.39, 1.72, 18.41], [0.68, 0.17, 18.55], [3.81, 7.01, 18.55], [3.79, 10.09, 18.55], [0.7, 3.25, 18.55], [3.56, 5.0, 18.56], [0.93, 11.84, 18.56], [0.74, 9.93, 18.56], [3.75, 3.09, 18.56], [0.9, 5.28, 18.56], [3.59, 12.12, 18.56], [3.76, 0.36, 18.56], [0.73, 7.2, 18.56], [2.07, 1.71, 18.69], [2.42, 8.55, 18.69], [5.25, 5.13, 19.93], [5.23, 11.97, 19.93], [2.19, 5.13, 20.09], [2.3, 11.98, 20.09], [5.29, 8.55, 20.44], [5.19, 1.71, 20.44], [2.24, 8.56, 20.6], [2.25, 1.71, 20.6], [5.42, 11.97, 21.85], [5.06, 5.13, 21.85], [0.59, 8.4, 21.97], [3.89, 1.56, 21.97], [3.73, 13.33, 21.97], [0.76, 6.49, 21.97], [0.76, 3.75, 21.97], [3.73, 10.6, 21.97], [3.92, 8.68, 21.98], [0.57, 1.84, 21.98], [3.69, 3.6, 21.98], [0.8, 10.44, 21.98], [0.81, 13.52, 21.98], [3.68, 6.67, 21.98], [2.4, 5.13, 22.13], [2.09, 11.97, 22.13], [2.23, 8.56, 23.33], [2.26, 1.72, 23.33], [5.3, 8.55, 23.52], [5.17, 1.71, 23.52], [5.17, 11.98, 23.86], [5.3, 5.14, 23.86], [2.26, 11.97, 24.04], [2.23, 5.13, 24.04], [2.09, 1.72, 25.25], [2.4, 8.56, 25.25], [3.68, 7.01, 25.39], [0.81, 0.17, 25.39], [0.8, 3.25, 25.4], [3.69, 10.09, 25.4], [0.57, 11.84, 25.4], [3.92, 5.0, 25.4], [3.73, 3.09, 25.4], [0.76, 9.93, 25.4], [3.89, 12.12, 25.4], [0.59, 5.28, 25.4], [0.76, 7.2, 25.4], [3.73, 0.36, 25.4], [5.06, 8.55, 25.53], [5.42, 1.71, 25.53], [2.25, 11.97, 26.78], [2.24, 5.13, 26.78], [5.19, 11.98, 26.93], [5.29, 5.13, 26.93], [2.3, 1.71, 27.28], [2.19, 8.55, 27.28], [5.23, 1.71, 27.44], [5.25, 8.56, 27.44], [2.38, 5.11, 28.7], [2.09, 12.0, 28.77], [0.74, 6.42, 29.26], [3.76, 13.35, 28.76], [3.55, 1.56, 28.83], [0.9, 8.44, 28.8], [3.74, 10.64, 28.86], [0.71, 3.78, 28.89], [0.96, 1.84, 28.79], [3.56, 8.71, 28.78], [0.71, 10.4, 28.85], [3.77, 3.58, 28.84], [3.73, 6.66, 28.82], [0.67, 13.55, 28.77], [5.41, 11.98, 28.92], [5.01, 5.12, 28.88], [5.3, 1.73, 30.15], [5.19, 8.55, 30.1], [2.22, 1.7, 30.37], [2.24, 8.58, 30.32], [2.41, 5.03, 30.89], [2.41, 12.22, 30.82], [5.07, 5.05, 30.9], [5.03, 12.22, 30.86], [5.06, 8.66, 31.99], [5.37, 1.81, 31.97], [0.68, 0.25, 32.47], [3.77, 7.07, 32.14], [3.79, 10.25, 32.08], [0.69, 3.37, 32.43], [3.76, 5.09, 32.59], [0.74, 11.82, 31.74], [0.74, 9.95, 32.01], [3.81, 3.09, 32.27], [0.76, 5.58, 31.7], [3.76, 12.21, 32.54], [3.83, 0.52, 32.31], [0.76, 7.42, 32.16], [2.09, 1.82, 32.5], [2.51, 8.68, 32.26], [5.53, 5.42, 33.35], [5.48, 11.89, 33.38], [1.96, 5.41, 33.37], [1.99, 11.88, 33.39], [1.01, 13.16, 56.69], [2.51, 1.76, 56.69], [3.97, 4.04, 57.06], [3.87, 1.75, 54.73], [5.38, 13.16, 54.67], [0.86, 1.76, 54.65], [0.89, 13.16, 52.49], [2.4, 1.75, 52.48], [3.86, 13.16, 52.5], [3.89, 1.75, 50.32], [5.39, 13.16, 50.32], [0.88, 1.75, 50.32], [0.89, 4.04, 48.14], [2.4, 1.75, 48.13], [3.87, 13.16, 48.14], [3.89, 1.75, 45.95], [5.39, 4.04, 45.95], [0.88, 1.75, 45.95], [0.89, 13.16, 43.76], [2.4, 1.75, 43.76], [3.87, 4.03, 43.76], [3.89, 1.75, 41.58], [5.39, 13.16, 41.58], [0.88, 1.75, 41.58], [0.9, 13.17, 39.39], [2.39, 1.76, 39.43], [3.87, 13.14, 39.43], [3.87, 1.76, 37.36], [5.41, 13.16, 37.28], [0.83, 1.76, 37.21], [0.71, 13.19, 34.52], [2.15, 1.78, 34.91], [3.69, 13.34, 35.35], [1.01, 4.04, 56.69], [2.51, 6.32, 56.69], [3.97, 8.6, 57.06], [3.87, 6.32, 54.73], [5.38, 4.04, 54.67], [0.86, 6.32, 54.65], [0.89, 4.04, 52.49], [2.4, 6.32, 52.48], [3.86, 4.04, 52.5], [3.89, 6.32, 50.32], [5.39, 4.04, 50.32], [0.88, 6.32, 50.32], [0.89, 8.6, 48.14], [2.4, 6.32, 48.13], [3.87, 4.03, 48.14], [3.89, 6.32, 45.95], [5.39, 8.6, 45.95], [0.88, 6.32, 45.95], [0.89, 4.04, 43.76], [2.4, 6.32, 43.76], [3.87, 8.6, 43.76], [3.89, 6.32, 41.58], [5.39, 4.04, 41.58], [0.88, 6.32, 41.58], [0.9, 4.02, 39.4], [2.39, 6.32, 39.39], [3.87, 4.06, 39.43], [3.89, 6.34, 37.22], [5.41, 4.04, 37.28], [0.88, 6.25, 37.16], [0.72, 4.09, 34.5], [2.52, 6.3, 35.06], [3.73, 3.86, 35.31], [1.01, 8.6, 56.69], [2.51, 10.88, 56.69], [3.97, 13.16, 57.06], [3.87, 10.88, 54.73], [5.38, 8.6, 54.67], [0.86, 10.88, 54.65], [0.89, 8.6, 52.49], [2.4, 10.88, 52.48], [3.86, 8.6, 52.5], [3.89, 10.88, 50.32], [5.39, 8.6, 50.32], [0.88, 10.88, 50.32], [0.89, 13.16, 48.14], [2.4, 10.88, 48.13], [3.87, 8.6, 48.14], [3.89, 10.88, 45.95], [5.39, 13.16, 45.95], [0.88, 10.88, 45.95], [0.89, 8.6, 43.76], [2.4, 10.88, 43.76], [3.87, 13.16, 43.76], [3.89, 10.88, 41.58], [5.39, 8.6, 41.58], [0.88, 10.88, 41.58], [0.9, 8.6, 39.36], [2.38, 10.88, 39.38], [3.87, 8.6, 39.41], [3.87, 10.86, 37.21], [5.45, 8.6, 37.25], [0.87, 10.95, 37.15], [1.0, 8.57, 35.17], [2.47, 10.86, 35.02], [3.97, 8.6, 35.0]], "relaxed_positions_A": [[5.25, 8.52, 6.94], [5.23, 1.68, 6.94], [2.24, 8.53, 6.97], [2.25, 1.69, 6.97], [5.43, 11.94, 8.45], [5.05, 5.1, 8.46], [3.69, 13.24, 8.11], [0.79, 6.4, 8.11], [0.74, 8.35, 8.15], [3.75, 1.51, 8.15], [0.77, 3.79, 8.15], [3.71, 10.64, 8.15], [3.75, 8.68, 8.1], [0.73, 1.84, 8.1], [3.69, 3.66, 8.06], [0.8, 10.5, 8.06], [0.8, 13.36, 8.01], [3.69, 6.52, 8.01], [2.39, 5.1, 8.63], [2.1, 11.94, 8.63], [2.24, 8.53, 9.57], [2.24, 1.68, 9.57], [5.23, 8.52, 9.56], [5.24, 1.67, 9.56], [4.97, 12.09, 10.24], [5.51, 5.25, 10.25], [2.31, 12.0, 10.45], [2.18, 5.16, 10.45], [2.05, 1.79, 11.61], [2.44, 8.63, 11.6], [3.7, 7.06, 11.64], [0.79, 0.22, 11.63], [0.73, 3.3, 11.66], [3.75, 10.14, 11.66], [0.54, 11.92, 11.66], [3.94, 5.08, 11.66], [3.75, 3.12, 11.59], [0.73, 9.96, 11.59], [3.86, 12.21, 11.85], [0.64, 5.37, 11.86], [0.78, 7.3, 11.67], [3.7, 0.45, 11.66], [5.1, 8.6, 11.83], [5.37, 1.76, 11.83], [2.25, 11.97, 13.09], [2.24, 5.13, 13.09], [5.19, 11.98, 13.25], [5.29, 5.13, 13.25], [2.3, 1.71, 13.6], [2.19, 8.55, 13.6], [5.23, 1.71, 13.75], [5.25, 8.56, 13.75], [2.42, 5.13, 15.0], [2.07, 11.97, 15.0], [0.73, 6.49, 15.13], [3.76, 13.33, 15.13], [3.59, 1.56, 15.13], [0.9, 8.4, 15.13], [3.75, 10.6, 15.13], [0.74, 3.75, 15.13], [0.93, 1.84, 15.13], [3.56, 8.68, 15.13], [0.7, 10.44, 15.14], [3.79, 3.6, 15.14], [3.81, 6.67, 15.14], [0.68, 13.52, 15.14], [5.39, 11.97, 15.28], [5.08, 5.13, 15.28], [5.22, 1.72, 16.49], [5.25, 8.56, 16.49], [2.31, 1.71, 16.68], [2.18, 8.55, 16.68], [2.18, 5.14, 17.01], [2.31, 11.98, 17.01], [5.25, 5.13, 17.2], [5.22, 11.97, 17.2], [5.08, 8.56, 18.41], [5.39, 1.72, 18.41], [0.68, 0.17, 18.55], [3.81, 7.01, 18.55], [3.79, 10.09, 18.55], [0.7, 3.25, 18.55], [3.56, 5.0, 18.56], [0.93, 11.84, 18.56], [0.74, 9.93, 18.56], [3.75, 3.09, 18.56], [0.9, 5.28, 18.56], [3.59, 12.12, 18.56], [3.76, 0.36, 18.56], [0.73, 7.2, 18.56], [2.07, 1.71, 18.69], [2.42, 8.55, 18.69], [5.25, 5.13, 19.93], [5.23, 11.97, 19.93], [2.19, 5.13, 20.09], [2.3, 11.98, 20.09], [5.29, 8.55, 20.44], [5.19, 1.71, 20.44], [2.24, 8.56, 20.6], [2.25, 1.71, 20.6], [5.42, 11.97, 21.85], [5.06, 5.13, 21.85], [0.59, 8.4, 21.97], [3.89, 1.56, 21.97], [3.73, 13.33, 21.97], [0.76, 6.49, 21.97], [0.76, 3.75, 21.97], [3.73, 10.6, 21.97], [3.92, 8.68, 21.98], [0.57, 1.84, 21.98], [3.69, 3.6, 21.98], [0.8, 10.44, 21.98], [0.81, 13.52, 21.98], [3.68, 6.67, 21.98], [2.4, 5.13, 22.13], [2.09, 11.97, 22.13], [2.23, 8.56, 23.33], [2.26, 1.72, 23.33], [5.3, 8.55, 23.52], [5.17, 1.71, 23.52], [5.17, 11.98, 23.86], [5.3, 5.14, 23.86], [2.26, 11.97, 24.04], [2.23, 5.13, 24.04], [2.09, 1.72, 25.25], [2.4, 8.56, 25.25], [3.68, 7.01, 25.39], [0.81, 0.17, 25.39], [0.8, 3.25, 25.4], [3.69, 10.09, 25.4], [0.57, 11.84, 25.4], [3.92, 5.0, 25.4], [3.73, 3.09, 25.4], [0.76, 9.93, 25.4], [3.89, 12.12, 25.4], [0.59, 5.28, 25.4], [0.76, 7.2, 25.4], [3.73, 0.36, 25.4], [5.06, 8.55, 25.53], [5.42, 1.71, 25.53], [2.25, 11.97, 26.78], [2.24, 5.13, 26.78], [5.19, 11.98, 26.93], [5.29, 5.13, 26.93], [2.3, 1.71, 27.28], [2.19, 8.55, 27.28], [5.23, 1.71, 27.44], [5.25, 8.56, 27.44], [2.34, 5.12, 28.69], [2.09, 12.02, 28.8], [0.72, 6.44, 29.08], [3.77, 13.38, 28.8], [3.55, 1.57, 28.84], [0.91, 8.48, 28.83], [3.76, 10.64, 28.85], [0.69, 3.81, 28.88], [0.95, 1.84, 28.79], [3.57, 8.74, 28.77], [0.7, 10.39, 28.82], [3.76, 3.61, 28.85], [3.71, 6.66, 28.81], [0.68, 13.57, 28.79], [5.43, 12.01, 28.93], [5.01, 5.14, 28.87], [5.3, 1.75, 30.18], [5.18, 8.53, 30.12], [2.19, 1.74, 30.37], [2.29, 8.56, 30.32], [2.39, 5.07, 30.89], [2.45, 12.16, 30.86], [5.08, 5.07, 30.9], [5.04, 12.17, 30.89], [5.07, 8.62, 32.01], [5.38, 1.78, 32.0], [0.73, 0.22, 32.4], [3.8, 7.03, 32.21], [3.81, 10.2, 32.18], [0.73, 3.33, 32.41], [3.76, 5.06, 32.63], [0.76, 11.81, 31.73], [0.77, 9.94, 32.06], [3.82, 3.07, 32.31], [0.76, 5.49, 31.77], [3.77, 12.18, 32.59], [3.82, 0.5, 32.32], [0.78, 7.33, 32.15], [2.12, 1.78, 32.58], [2.52, 8.63, 32.34], [5.5, 5.33, 33.4], [5.49, 11.89, 33.4], [1.97, 5.35, 33.42], [2.01, 11.88, 33.4], [1.02, 13.18, 56.76], [2.52, 1.78, 56.76], [3.97, 4.06, 57.12], [3.87, 1.77, 54.8], [5.38, 13.18, 54.74], [0.86, 1.77, 54.71], [0.9, 13.18, 52.55], [2.41, 1.77, 52.55], [3.87, 13.18, 52.56], [3.89, 1.77, 50.39], [5.4, 13.18, 50.39], [0.88, 1.77, 50.39], [0.9, 4.05, 48.2], [2.4, 1.77, 48.2], [3.87, 13.18, 48.2], [3.89, 1.77, 46.02], [5.4, 4.05, 46.01], [0.88, 1.77, 46.02], [0.9, 13.18, 43.83], [2.4, 1.77, 43.83], [3.87, 4.05, 43.83], [3.89, 1.77, 41.64], [5.4, 13.18, 41.64], [0.88, 1.77, 41.64], [0.9, 13.18, 39.45], [2.4, 1.77, 39.5], [3.87, 13.15, 39.49], [3.91, 1.77, 37.44], [5.41, 13.19, 37.34], [0.86, 1.77, 37.27], [0.74, 13.17, 34.53], [2.17, 1.77, 34.97], [3.71, 13.34, 35.4], [1.02, 4.06, 56.76], [2.52, 6.34, 56.76], [3.97, 8.62, 57.12], [3.87, 6.33, 54.8], [5.38, 4.05, 54.74], [0.86, 6.34, 54.71], [0.9, 4.05, 52.55], [2.41, 6.33, 52.55], [3.87, 4.05, 52.56], [3.89, 6.33, 50.39], [5.4, 4.05, 50.39], [0.88, 6.33, 50.39], [0.9, 8.61, 48.2], [2.4, 6.33, 48.2], [3.87, 4.05, 48.2], [3.89, 6.33, 46.02], [5.4, 8.61, 46.01], [0.88, 6.33, 46.02], [0.9, 4.05, 43.83], [2.4, 6.33, 43.83], [3.87, 8.61, 43.83], [3.89, 6.33, 41.64], [5.4, 4.05, 41.64], [0.88, 6.33, 41.64], [0.9, 4.05, 39.44], [2.39, 6.34, 39.44], [3.87, 4.08, 39.49], [3.9, 6.38, 37.26], [5.41, 4.04, 37.33], [0.89, 6.26, 37.19], [0.73, 4.02, 34.55], [2.5, 6.35, 35.06], [3.71, 3.88, 35.4], [1.02, 8.62, 56.76], [2.52, 10.9, 56.76], [3.97, 13.18, 57.12], [3.87, 10.89, 54.8], [5.38, 8.62, 54.74], [0.86, 10.9, 54.71], [0.9, 8.62, 52.55], [2.41, 10.9, 52.55], [3.87, 8.62, 52.56], [3.89, 10.9, 50.39], [5.4, 8.61, 50.39], [0.88, 10.9, 50.39], [0.9, 13.18, 48.2], [2.4, 10.9, 48.2], [3.87, 8.61, 48.2], [3.89, 10.9, 46.02], [5.4, 13.18, 46.01], [0.88, 10.9, 46.02], [0.9, 8.61, 43.83], [2.4, 10.9, 43.83], [3.87, 13.18, 43.83], [3.89, 10.9, 41.64], [5.4, 8.61, 41.64], [0.88, 10.9, 41.64], [0.91, 8.61, 39.41], [2.39, 10.89, 39.44], [3.89, 8.62, 39.46], [3.89, 10.85, 37.26], [5.46, 8.61, 37.28], [0.88, 10.97, 37.2], [1.02, 8.62, 35.18], [2.47, 10.86, 35.06], [4.02, 8.61, 35.04]], "largest_force_eV_per_A": 0.057}, "notes_on_the_results": {"warnings": ["The slab of NbO₂ carries a field, by which its levels are put 0.16 eV higher at the interface than in its middle. The values are less sure for that.", "Alone, the slab of NbO₂ has states deep in its gap, as a face that isn't fully reconstructed does. Its bare levels, the dipole and the work may therefore be far from a real surface's, and so may the line-up where the crystals hardly bond.", "In r²SCAN's narrower gaps the two crystals' bands overlap, so charge that passes between them may make the offsets too small."]}, "run_times": ["structure search with the learned potential PET-MAD and D3 (291 atoms): 713 s on 16 vCPUs (Intel Xeon).", "r²SCAN+rVV10 potentials and edges of a bulk crystal in our DFT code, 2 runs (3 to 48 atoms): 10 to 22 s each on 16 vCPUs (AMD EPYC).", "HSE06 band edges of a bulk crystal in our DFT code (48 atoms): 22 s on 60 vCPUs (AMD EPYC).", "HSE06 band edges of a bulk crystal in our DFT code (3 atoms): 7 s on 16 vCPUs (AMD EPYC).", "r²SCAN+rVV10 relaxation of a slab in our DFT code, 2 runs (291 atoms): 1,892 to 2,268 s each on 60 vCPUs (Intel Xeon).", "r²SCAN+rVV10 single point of a slab in our DFT code, 2 runs (291 atoms): 334 to 419 s each on 60 vCPUs (Intel Xeon).", "r²SCAN+rVV10 relaxation of a slab in our DFT code, 3 runs (99 to 192 atoms): 404 to 1,997 s each on 16 vCPUs (Intel Xeon).", "r²SCAN+rVV10 single point of a slab in our DFT code, 3 runs (99 to 192 atoms): 132 to 221 s each on 16 vCPUs (AMD EPYC, Intel Xeon)."]}